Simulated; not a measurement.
{"property": "how strain changes a point defect's energies", "host": "silicon", "formula": "Si", "defect": "Zn on a site of Si", "symbol": "Zn_Si", "method": "Plane-wave PAW DFT, in a supercell of 256 sites with one k-point away from Γ, Gaussian smearing of 0.01 eV and no symmetry, at 0 K and without vibrations, dispersion or spin–orbit coupling. Each charge starts from its own lowest site, structure and spin, which a search of many sites, rebonded shapes and random moves had found in r²SCAN and HSE06, without strain and with an older build. Other low shapes or spins were tried again here, and any that came lower was taken. HSE06 relaxed the atoms to 0.005 eV/Å without strain, and to 0.01 at each strain of the series. DD-r²SCAN and r²SCAN each moved the atoms again, without strain. Each method has its own lattice and elastic constants, and its cutoff's middle is 390 eV in HSE06, 450 eV in DD-r²SCAN and 450 eV in r²SCAN. DD-r²SCAN is a dielectric-dependent global hybrid on r²SCAN, whose 8.5% of exact exchange is the inverse of r²SCAN's optical permittivity. G₀W₀ gives only the slope of the host's gap, on r²SCAN's orbitals and lattice and among 6×6×6 k-points, and warned that its gap or screening isn't converged. Each relaxed cell was searched for lower electronic states, with an open shell's net spin held. A strained one starts from the unstrained structure and magnetic order, so another form may come lower under strain. Dipoles come from the stress less the perfect supercell's, averaged over the defect's own symmetry. Charged formation energies have Kumagai and Oba's correction, with r²SCAN's static permittivity and its slope in the strain. Their dipoles take the band edge's own slope, in place of the program's estimated offset.", "known_error": "Against measurements, and as a share of their mean size, HSE06 missed the volumes of 12 dopants in Si, Ge, GaAs and diamond by 20% on average, the pressure shifts of 16 levels in Si, Ge, GaAs and InP by 19%, and the traceless dipoles of 6 defects in Si and diamond by 26%, with every clear sign right. Most of those levels' shifts are largely the band's own. No other host was checked, and so no oxide or nitride.", "definitions": "Strain and stress are positive in tension. The conventional cell's a lies along x and its b in the plane of x and y, and tensors are listed as xx, yy, zz, yz, xz and xy. The elastic dipole is minus the formation energy's slope in the strain, with the atoms' chemical potentials fixed. The relaxation volume is that energy's slope in the pressure, where 1 Å³ is 6.24 meV/GPa. It's the crystal's change of volume at a fixed number of sites. An atom's listed neighbours are only its nearest, and may leave out bonds that are over about a tenth longer. A charged defect's values depend on where its electrons go, and have the Fermi level tied to the valence band's top unless they name the conduction band. Where a strain splits either edge, dipoles and slopes take its mean, while the series takes the highest valence state and the lowest conduction one. Under biaxial strain the crystal is a film on the named plane with a free face, and under uniaxial stress a bar along the named direction with free sides, both by linear elasticity. Planes or directions that are alike in HSE06 are listed apart where another method tells them apart. They may be alike only by chance. Otherwise that method's state has less symmetry, or a slight distortion was averaged away in HSE06, and then which of them is singled out is arbitrary. Slopes are for the printed orientation under each equivalent plane or direction. The series takes at each sign the one that lowers the energy most, as if the defect could turn. Each charge is oriented and turned by itself, so the difference of two charges' printed slopes needn't be a level's.", "notes": ["At the charge 0: Another spin lay close in the search, so the spin is uncertain.", "In r²SCAN the dipole of the charge 0 has other axes than in HSE06, so that state has turned or taken another distortion.", "At a biaxial strain of +1% in HSE06, the charge 0 may have changed its form, as its energy is 15 meV lower than the stresses account for."], "host_crystal": {"space_group": "Fd-3m", "a_b_c_Å": {"HSE06": [5.439, 5.439, 5.439], "DD-r²SCAN": [5.438, 5.438, 5.438], "r²SCAN": [5.444, 5.444, 5.444]}, "volume_per_atom_Å3": {"HSE06": 20.11, "DD-r²SCAN": 20.1, "r²SCAN": 20.17}, "bulk_modulus_GPa": {"HSE06": 98, "DD-r²SCAN": 99, "r²SCAN": 97}, "elastic_constants_in_HSE06_GPa": {"C11": 169, "C12": 63, "C44": 81}, "band_gap_eV": {"HSE06": 1.14, "DD-r²SCAN": 1.13, "r²SCAN": 0.77}, "gap_under_pressure_meV_per_GPa": {"HSE06": -17.8, "DD-r²SCAN": -17.0, "r²SCAN": -17.7, "G₀W₀": -15.4}, "dipole_to_add_per_unit_charge_for_the_conduction_band_in_HSE06_eV": [-1.7, -1.7, -1.7, 0.0, 0.0, 0.0]}, "states": [{"charge": 0, "net_spin_μB": 2, "structure_in_HSE06": {"point_group_within_0.04_Å": "3m", "in_words": "One Zn has 4 Si at 2.33 to 2.46 Å, and lies on a site of Si, which in the perfect crystal has 4 neighbours at a mean 2.35 Å. The largest moments, in μB, are 0.27 on Zn, 0.23 on Si, 0.23 on Si and 0.23 on Si.", "nearest_atoms_Å": ["Zn 0.00 0.00 0.00", "Si -1.35 -1.35 1.35", "Si 1.47 1.47 1.30", "Si 1.47 -1.31 -1.47", "Si -1.30 1.47 -1.47"]}, "Bader_charges_and_volumes_in_HSE06": "Zn +0.13 e and 18.1 Å³", "elastic_dipole_eV": {"HSE06": [2.2, 2.2, 2.2, -2.6, -2.6, 2.6], "DD-r²SCAN": [1.6, 1.6, 1.6, -2.7, -2.7, 2.7], "r²SCAN": [-0.6, 2.2, 2.2, -3.7, 0.0, 0.0]}, "relaxation_volume_Å3": {"HSE06": 3.6, "DD-r²SCAN": 2.5, "r²SCAN": 2.1}, "slopes_of_the_formation_energy": {"meV_per_%_of_biaxial_strain": {"(0 0 1), (0 1 0)": {"HSE06": -28, "DD-r²SCAN": -20, "r²SCAN": 0}, "(1 0 0)": {"HSE06": -28, "DD-r²SCAN": -20, "r²SCAN": -48}}, "meV_per_%_of_strain_under_uniaxial_stress": {"[1 1 0], [1 0 -1]": {"HSE06": -41, "DD-r²SCAN": -37, "r²SCAN": 0}, "[1 -1 0], [1 0 1]": {"HSE06": 15, "DD-r²SCAN": 19, "r²SCAN": 0}, "[0 1 1]": {"HSE06": 15, "DD-r²SCAN": 19, "r²SCAN": 17}, "[0 1 -1]": {"HSE06": -41, "DD-r²SCAN": -37, "r²SCAN": -62}}}}, {"charge": -1, "net_spin_μB": 1, "structure_in_HSE06": {"point_group_within_0.04_Å": "3m", "in_words": "One Zn has 3 Si at 2.35 Å and 1 Si at 2.51 Å, and lies on a site of Si, which in the perfect crystal has 4 neighbours at a mean 2.35 Å. The largest moments, in μB, are 0.28 on Si and 0.14 on Zn.", "nearest_atoms_Å": ["Zn 0.00 0.00 0.00", "Si 1.47 1.30 1.29", "Si -1.29 1.30 -1.47", "Si -1.30 -1.47 1.30", "Si 1.45 -1.45 -1.45"]}, "Bader_charges_and_volumes_in_HSE06": "Zn +0.13 e and 17.5 Å³", "elastic_dipole_eV": {"HSE06": [1.8, 1.8, 1.8, -2.4, 2.4, 2.4], "DD-r²SCAN": [1.2, 1.2, 1.2, -2.5, 2.5, 2.5], "r²SCAN": [0.9, 0.9, 0.9, -2.5, 2.5, 2.5]}, "relaxation_volume_Å3": {"HSE06": 2.9, "DD-r²SCAN": 1.9, "r²SCAN": 1.5}, "relaxation_volume_with_the_Fermi_level_at_the_conduction_band_Å3": {"HSE06": 5.7, "DD-r²SCAN": 4.6, "r²SCAN": 4.3}, "slopes_of_the_formation_energy": {"meV_per_%_of_biaxial_strain": {"(0 0 1), (0 1 0), (1 0 0)": {"HSE06": -22, "DD-r²SCAN": -15, "r²SCAN": -11}}, "meV_per_%_of_strain_under_uniaxial_stress": {"[1 1 0], [1 0 1], [0 1 -1]": {"HSE06": -36, "DD-r²SCAN": -33, "r²SCAN": -32}, "[1 -1 0], [1 0 -1], [0 1 1]": {"HSE06": 16, "DD-r²SCAN": 20, "r²SCAN": 21}}}}, {"charge": -2, "net_spin_μB": 0, "structure_in_HSE06": {"point_group_within_0.04_Å": "-43m", "in_words": "One Zn has 4 Si at 2.35 Å, and lies on a site of Si, which in the perfect crystal has 4 neighbours at a mean 2.35 Å.", "nearest_atoms_Å": ["Zn 0.00 0.00 0.00", "Si 1.36 1.36 1.36", "Si 1.36 -1.36 -1.36", "Si -1.36 1.36 -1.36", "Si -1.36 -1.36 1.36"]}, "Bader_charges_and_volumes_in_HSE06": "Zn +0.12 e and 16.9 Å³", "elastic_dipole_eV": {"HSE06": [1.4, 1.4, 1.4, 0.0, 0.0, 0.0], "DD-r²SCAN": [0.8, 0.8, 0.8, 0.0, 0.0, 0.0], "r²SCAN": [0.6, 0.6, 0.6, 0.0, 0.0, 0.0]}, "relaxation_volume_Å3": {"HSE06": 2.2, "DD-r²SCAN": 1.3, "r²SCAN": 1.0}, "relaxation_volume_with_the_Fermi_level_at_the_conduction_band_Å3": {"HSE06": 7.9, "DD-r²SCAN": 6.8, "r²SCAN": 6.7}, "slopes_of_the_formation_energy": {"meV_per_%_of_biaxial_strain": {"(0 0 1), (0 1 0), (1 0 0)": {"HSE06": -17, "DD-r²SCAN": -10, "r²SCAN": -8}}, "meV_per_%_of_strain_under_uniaxial_stress": {"[1 1 0], [1 -1 0], [1 0 -1], [0 1 1], [1 0 1], [0 1 -1]": {"HSE06": -8, "DD-r²SCAN": -5, "r²SCAN": -4}}}}], "levels": [{"transition": "(0/-1)", "above_the_valence_band_eV": {"HSE06": 0.32, "DD-r²SCAN": 0.3, "r²SCAN": 0.16}, "growth_of_its_distance_from_the_valence_band_meV_per_GPa": {"HSE06": -5, "DD-r²SCAN": -4, "r²SCAN": -4}, "growth_of_its_distance_from_the_conduction_band_meV_per_GPa": {"HSE06": -13, "DD-r²SCAN": -13, "r²SCAN": -14}}, {"transition": "(-1/-2)", "above_the_valence_band_eV": {"HSE06": 0.65, "DD-r²SCAN": 0.63, "r²SCAN": 0.46}, "growth_of_its_distance_from_the_valence_band_meV_per_GPa": {"HSE06": -4, "DD-r²SCAN": -3, "r²SCAN": -3}, "growth_of_its_distance_from_the_conduction_band_meV_per_GPa": {"HSE06": -14, "DD-r²SCAN": -14, "r²SCAN": -15}}], "agreement_of_the_methods": "Each of the defect's volumes and slopes has 3 methods. Of the 19 that aren't close to zero, they differ on the sign of 2 (the biaxial slope for the charge 0 on (0 0 1) and the uniaxial slope for the charge 0 on [1 1 0]), and their range is a median 43% of the largest size. They agree on the order of the charges' volumes.", "series_in_HSE06": {"hydrostatic_pressure": {"volume_change_%": [-1.5, 0.0, 1.5], "pressure_GPa": [1.52, 0.0, -1.42], "band_gap_eV": [1.109, 1.136, 1.162], "charge_0": {"change_in_formation_energy_meV": [32, 0, -35], "mean_distance_from_Zn_to_its_4_nearest_Si_Å": [2.407, 2.424, 2.441]}, "charge_-1": {"change_in_formation_energy_meV": [24, 0, -28], "mean_distance_from_Zn_to_its_4_nearest_Si_Å": [2.375, 2.39, 2.406]}, "charge_-2": {"change_in_formation_energy_meV": [19, 0, -23], "mean_distance_from_Zn_to_its_4_nearest_Si_Å": [2.336, 2.35, 2.364]}, "(0/-1)_above_the_valence_band_eV": [0.308, 0.315, 0.322], "(-1/-2)_above_the_valence_band_eV": [0.645, 0.65, 0.655]}, "biaxial_strain_on_(0 0 1)_unless_another_is_named": {"strain_%": [-2.0, -1.0, 0.0, 1.0, 2.0], "stress_GPa": [-3.92, -1.9, 0.0, 1.8, 3.49], "volume_change_per_unit_strain": 1.26, "band_gap_eV": [0.89, 1.015, 1.136, 0.965, 0.799], "rise_of_the_valence_top_beyond_its_mean_slope_meV": [97, 46, 0, 86, 169], "what_spin–orbit_coupling_would_add_to_that_rise_meV": [0, 0, 0, -14, -16], "charge_0": {"change_in_formation_energy_meV": [-110, -28, 0, -65, -140], "mean_distance_from_Zn_to_its_4_nearest_Si_Å": [2.388, 2.401, 2.424, 2.44, 2.455]}, "charge_-1": {"change_in_formation_energy_meV": [-146, -56, 0, -131, -297], "mean_distance_from_Zn_to_its_4_nearest_Si_Å": [2.36, 2.372, 2.39, 2.397, 2.403]}, "charge_-2": {"change_in_formation_energy_meV": [-169, -77, 0, -192, -384], "mean_distance_from_Zn_to_its_4_nearest_Si_Å": [2.328, 2.339, 2.35, 2.362, 2.374]}, "(0/-1)_above_the_valence_band_eV": [0.28, 0.287, 0.315, 0.249, 0.158], "(-1/-2)_above_the_valence_band_eV": [0.626, 0.629, 0.65, 0.589, 0.563]}, "uniaxial_stress_along_[1 1 0]_unless_another_is_named": {"strain_%": [-1.0, 0.0, 1.0], "stress_GPa": [-1.76, 0.0, 1.7], "volume_change_per_unit_strain": 0.59, "band_gap_eV": [1.027, 1.136, 1.048], "rise_of_the_valence_top_beyond_its_mean_slope_meV": [74, 0, 40], "what_spin–orbit_coupling_would_add_to_that_rise_meV": [-13, 0, -5], "charge_0": {"direction": ["[1 -1 0]", null, "[1 1 0]"], "change_in_formation_energy_meV": [-21, 0, -65], "mean_distance_from_Zn_to_its_4_nearest_Si_Å": [2.417, 2.424, 2.432]}, "charge_-1": {"direction": ["[1 -1 0]", null, "[1 1 0]"], "change_in_formation_energy_meV": [-117, 0, -76], "mean_distance_from_Zn_to_its_4_nearest_Si_Å": [2.378, 2.39, 2.396]}, "charge_-2": {"change_in_formation_energy_meV": [-141, 0, -89], "mean_distance_from_Zn_to_its_4_nearest_Si_Å": [2.345, 2.35, 2.355]}, "(0/-1)_above_the_valence_band_eV": [0.22, 0.315, 0.304], "(-1/-2)_above_the_valence_band_eV": [0.626, 0.65, 0.638]}}, "run_times": ["r²SCAN relaxation and search for lower states of the perfect supercell, in the DFT code (256 atoms): 158 s on 16 vCPUs (AMD EPYC).", "r²SCAN relaxation, in the DFT code, 2 runs (256 atoms): 157 to 292 s each on 8 vCPUs (AMD EPYC).", "HSE06 relaxation and search for lower states of the perfect supercell, in the DFT code (256 atoms): 30 s on one H200.", "HSE06 relaxation, in the DFT code, 2 runs (256 atoms): 22 to 24 s each on one H200.", "HSE06 relaxation and search for lower states, in the DFT code, 4 runs (256 atoms): 40 to 54 s each on one H200.", "HSE06 relaxations and searches for lower states under strain of the perfect supercell, in the DFT code, 2 runs (256 atoms): 59 to 105 s each on one H100.", "HSE06 relaxations and searches for lower states under strain of the perfect supercell, in the DFT code, 2 runs (256 atoms): 61 to 65 s each on one H200.", "HSE06 relaxations and searches for lower states under strain, in the DFT code, 3 runs (256 atoms): 246 to 337 s each on one H200.", "DD-r²SCAN relaxation and search for lower states of the perfect supercell, in the DFT code (256 atoms): 47 s on one H200.", "DD-r²SCAN relaxation and search for lower states, in the DFT code, 3 runs (256 atoms): 46 to 71 s each on one H200.", "r²SCAN relaxation and search for lower states, in the DFT code, 3 runs (256 atoms): 134 to 918 s each on 16 vCPUs (AMD EPYC)."]}